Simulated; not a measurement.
{"material": "P6₃/mmc WB₂(0001) on C2/m BiSe₂(10-1)", "family": "metals on semiconductors and insulators", "design": {"substrate": "BiSe2", "film": "WB2", "fit": 1}, "method": "One abrupt interface between two stoichiometric slabs in vacuum, at 0 K, with the film strained to the substrate. Indices are on the axes of each space group's standard setting. Each crystal was relaxed beforehand in r²SCAN+rVV10 in VASP. The learned potential PET-MAD ranked its faces and endings, and with D3 chose the arrangement, and but for magnetic metals and some other magnets set the film's thinning and inner displacements and each slab's far face, which DFT holds as they are. r²SCAN+rVV10 in our DFT code (PAW, 480 eV, dipole correction) relaxed up to 6 Å on each side of the interface, and the same atoms of each slab alone, for up to three pairs of endings. The values are those of the pair with the highest work of separation less the cost of its two cuts, which is the potential's. Band edges are those of the unstrained bulk crystals in HSE06, plus any spin–orbit shift, lined up by the atoms' potentials in each slab's middle, and followed to the interface along any field there. The spin–orbit shifts of BiSe₂ are HSE06's own, on that build. They're how far the whole zone's edges move, against the mean potential, when the coupling is turned on.", "check_against_measurements": {"summary": "The barriers were compared with published measurements on 249 pairs, whatever face was measured and with a pair's two barriers related by its measured gap, and were 0.45 eV off for electrons and 0.53 for holes (root mean square), with the largest misses on wide gaps. Their differences between two substrates under one metal beat predicting none, though for electrons only narrowly without the gaps of over 5 eV, but those between two metals on one substrate didn't: they were 0.44 eV off against 0.38, though 70% of those measured at 0.2 eV or more had the right sign. The works were compared with those of 62 pairs, mostly from liquid drops on ceramics or glass and then raised by 28% (the median by which the solid metals' calculated surface energies exceed their liquids' measured surface tensions), and were 0.76 J/m² too high on average, most of all on nitrides, SiC and diamond, and their differences were worse than predicting none (1.04 against 0.54 J/m²). The dipole is unchecked. Where two metals' barriers were calculated to differ by 0.65 eV or more, the measured difference was typically a third of that, so a ranking of metals is the calculation's, and may not hold in real contacts. The 25 electron barriers that were calculated at 0.6 eV or less, with 1.5 eV or more for holes, were 0.5 eV too low on average. About a fifth of the library was added after this comparison: most of its magnets, ordered alloys and semimetals, every crystal of over 24 atoms, and those with Pr, Nd or a noble gas. Eleven electron barriers with those metals, seven of them Cr's, were then 0.77 eV off, or 0.43 without Cr on BN, which was 2.2 eV too low. Three more were stopped unfinished.", "properties": {"electron barrier": {"bar": "missed, with an error in a change of substrate of 0.63 eV, against a bar of 0.40 and 1.31 for predicting no change", "least_change_taken_as_resolved": "0.65 eV"}, "hole barrier": {"bar": "missed, with an error in a change of substrate of 0.80 eV, against a bar of 0.40 and 1.71 for predicting no change", "least_change_taken_as_resolved": "0.8 eV"}}, "failed": {"a barrier's change between two metals on one substrate": "an error of 0.44 eV, against a bar of 0.40 and 0.38 for predicting no change", "work of separation": "an error in a change of 1.04 J/m², against a bar of 0.45 and 0.54 for predicting no change"}}, "known_limit": "Against measurements of liquid metals on crystals with a gap, this method's works of separation did worse than predicting no change. They are those of ideal, clean faces, and can be many times the measured ones, above all on diamond, SiC and nitrides. Our DFT code often warns that a k-mesh, which is shifted off Γ, lacks the crystal's symmetry. For 107 bulk crystals with that warning, the HSE06 gaps were within 0.1 eV of VASP's. Its effect on the slabs is untested.", "warnings": ["Nothing tests how far the two crystals would react in time, or whether this interface could be grown. Other faces, endings or oxygen contents can give very different values."], "caution": "Some of these results are doubtful; see the notes after them.", "substrate": {"formula": "BiSe2", "space_group": "C2/m", "lattice_lengths_A": [16.756, 4.162, 12.138], "face": "(10-1)", "cells_in_the_ending": 1, "outer_planes_before_relaxing": "Bi, Se at 0.4 Å, Se at 1.0 Å, BiSe at 1.4 Å", "on_the_relaxed_bare_face": "each element's outermost atom lies at a depth of 0.0 Å for Se and 1.0 Å for Bi", "hse06_gap_eV": 0.7, "r2scan_rvv10_gap_without_spin_orbit_coupling_eV": 1.05, "spin_orbit_coupling_included": true, "bare_ionisation_energy_eV": 5.14, "bare_electron_affinity_eV": 4.43}, "film": {"formula": "WB2", "space_group": "P6_3/mmc", "lattice_lengths_A": [3.006, 3.006, 13.93], "face": "(0001)", "cells_in_the_ending": 1, "outer_planes_before_relaxing": "W, B at 1.6 Å, B at 2.2 Å", "on_the_relaxed_bare_face": "each element's outermost atom lies at a depth of 0.0 Å for W and 1.5 Å for B", "note": "The lattice lengths are the unstrained crystal's, and the bare levels the strained film's.", "bare_work_function_eV": 4.91}, "fit": "14 cells of WB₂(0001) on 2 of BiSe₂(10-1), with [5-4-10] along [010], in 112.0 Å² and 264 atoms; the film is strained by +4.7% and −2.3% in the plane and −0.5% along its normal", "values": {"electron_barrier_eV": 0.39, "hole_barrier_eV": 0.31, "work_of_separation_J_per_m2": 3.39, "shortest_distance_across_A": 2.5, "interface_dipole_eV": 0.09}, "standard_errors": {}, "definitions": {"electron_barrier_eV": "The substrate's conduction edge less the Fermi level.", "hole_barrier_eV": "The Fermi level less the substrate's valence edge.", "work_of_separation_J_per_m2": "The energy to part the interface into two relaxed slabs, with the film still strained.", "shortest_distance_across_A": "The shortest distance between an atom of the substrate and one of the film.", "interface_dipole_eV": "How far joining raises the film's levels against the substrate's, from where a common vacuum level puts them."}, "search": ["the learned potential PET-MAD, with D3's dispersion, relaxed 32 placings of 2 pairs of endings, and has a work of separation of 3.75 J/m² for this one", "BiSe₂ ends, before relaxing and in one cell of its face, in Bi, Se at 0.4 Å, Se at 1.0 Å, BiSe at 1.4 Å", "WB₂ ends, before relaxing and in one cell of its face, in W, B at 1.6 Å, B at 2.2 Å"], "other_endings": [], "bonding": "shortest distance across 2.50 Å (W–Se, the film's atom first); contacts within 1.17 times their covalent radii and 0.7 Å of both atoms' shortest: W–Se 16.1 per nm² at 2.50–2.67 Å, W–Bi 7.1 per nm² at 2.79–3.23 Å", "structure": {"cell_A": [[8.324, 0.0, 0.0], [0.0, 13.454, 0.0], [0.0, 0.0, 50.4]], "symbols": "Bi Se Se Bi Se Se Se Se Bi Se Se Bi Bi Se Se Bi Se Se Se Se Bi Se Se Bi Bi Se Se Bi Se Se Se Se Bi Se Se Bi Bi Se Se Bi Se Se Se Se Bi Se Se Bi Bi Se Se Bi Se Se Se Se Bi Se Se Bi Bi Se Se Bi Se Se Se Se Bi Se Se Bi Bi Se Se Bi Se Se Se Se Bi Se Se Bi Bi Se Se Bi Se Se Se Se Bi Se Se Bi B B W B B W B B W B B W B B W B B W B B W B B W B B W B B W B B W B B W B B W B B W B B W B B W B B W B B W B B W B B W B B W B B W B B W B B W B B W B B W B B W B B W B B W B B W B B W B B W B B W B B W B B W B B W B B W B B W B B W B B W B B W B B W B B W B B W B B W B B W B B W B B W B B W B B W B B W B B W B B W B B W B B W B B W", "substrate_atoms": 96, "positions_from_the_learned_potential_A": [[0.01, 1.25, 6.91], [4.15, 5.61, 6.53], [8.31, 12.26, 7.55], [2.06, 6.59, 8.09], [8.32, 8.8, 8.06], [2.09, 1.56, 8.77], [2.08, 3.75, 9.64], [4.17, 9.66, 10.27], [2.08, 11.8, 10.34], [0.0, 6.31, 10.8], [0.0, 0.22, 11.36], [0.0, 3.77, 11.74], [2.08, 7.38, 12.61], [2.08, 10.9, 12.99], [2.08, 4.82, 13.56], [4.16, 12.74, 13.92], [2.08, 1.45, 14.03], [4.16, 7.42, 14.7], [0.0, 9.57, 15.65], [2.08, 2.09, 16.32], [0.0, 4.25, 16.43], [2.08, 12.17, 16.79], [2.08, 6.09, 17.36], [2.08, 9.61, 17.74], [0.0, 13.22, 18.61], [4.16, 3.29, 18.99], [0.0, 10.67, 19.56], [2.08, 5.13, 19.92], [0.0, 7.29, 20.03], [2.08, 13.26, 20.7], [2.08, 1.96, 21.66], [4.16, 7.93, 22.32], [2.08, 10.09, 22.44], [0.0, 4.56, 22.8], [0.0, 11.93, 23.37], [0.0, 2.0, 23.75], [2.08, 5.72, 24.54], [2.08, 9.02, 24.91], [2.05, 3.1, 25.55], [4.2, 11.1, 25.94], [2.1, 12.85, 26.61], [4.1, 5.66, 26.58], [7.96, 7.99, 27.64], [4.63, 12.78, 29.79], [2.26, 1.22, 29.13], [3.99, 9.81, 29.81], [2.87, 4.36, 29.78], [1.93, 7.38, 29.16], [4.17, 1.25, 6.91], [8.32, 5.61, 6.53], [4.15, 12.26, 7.55], [6.23, 6.59, 8.09], [4.16, 8.8, 8.06], [6.25, 1.56, 8.77], [6.25, 3.75, 9.64], [0.0, 9.66, 10.27], [6.24, 11.8, 10.34], [4.16, 6.31, 10.8], [4.16, 0.22, 11.36], [4.16, 3.77, 11.74], [6.24, 7.38, 12.61], [6.24, 10.9, 12.99], [6.24, 4.82, 13.56], [8.32, 12.74, 13.92], [6.24, 1.45, 14.03], [8.32, 7.42, 14.7], [4.16, 9.57, 15.65], [6.24, 2.09, 16.32], [4.16, 4.25, 16.43], [6.24, 12.17, 16.79], [6.24, 6.09, 17.36], [6.24, 9.61, 17.74], [4.16, 13.22, 18.61], [8.32, 3.29, 18.99], [4.16, 10.67, 19.56], [6.24, 5.13, 19.92], [4.16, 7.29, 20.03], [6.24, 13.26, 20.7], [6.24, 1.96, 21.66], [8.32, 7.93, 22.32], [6.24, 10.09, 22.44], [4.16, 4.56, 22.8], [4.16, 11.93, 23.37], [4.16, 2.0, 23.75], [6.26, 5.55, 24.57], [6.26, 9.03, 24.93], [6.26, 3.0, 25.55], [8.26, 11.1, 25.94], [6.23, 12.94, 26.47], [0.08, 5.84, 26.67], [4.17, 7.85, 27.4], [7.7, 0.29, 29.76], [5.25, 2.46, 29.18], [7.22, 10.56, 29.81], [8.21, 3.41, 29.77], [6.19, 5.93, 29.31], [4.02, 5.52, 43.85], [5.8, 5.2, 43.87], [4.63, 3.91, 42.3], [5.84, 5.18, 40.72], [4.63, 3.91, 40.07], [5.84, 5.18, 38.51], [4.06, 5.5, 36.93], [4.66, 3.89, 36.93], [5.84, 5.17, 35.38], [4.64, 3.91, 33.77], [5.85, 5.21, 33.14], [4.64, 4.01, 31.58], [6.4, 3.59, 43.85], [8.18, 3.28, 43.87], [7.01, 1.99, 42.3], [8.22, 3.25, 40.72], [7.01, 1.99, 40.07], [8.22, 3.25, 38.51], [6.44, 3.57, 36.93], [7.04, 1.97, 36.93], [8.22, 3.25, 35.35], [7.01, 1.98, 33.75], [8.23, 3.26, 33.1], [7.02, 2.01, 31.54], [1.05, 4.55, 43.85], [2.83, 4.24, 43.87], [1.65, 2.95, 42.3], [2.87, 4.22, 40.72], [1.65, 2.95, 40.07], [2.87, 4.21, 38.51], [1.09, 4.54, 36.93], [1.68, 2.93, 36.93], [2.87, 4.21, 35.36], [1.66, 2.95, 33.77], [2.88, 4.22, 33.12], [1.67, 2.97, 31.58], [5.8, 0.71, 43.85], [7.59, 0.39, 43.87], [6.41, 12.56, 42.3], [7.62, 0.37, 40.72], [6.41, 12.56, 40.07], [7.62, 0.37, 38.51], [5.84, 0.69, 36.93], [6.44, 12.54, 36.93], [7.62, 0.37, 35.34], [6.42, 12.54, 33.75], [7.63, 0.36, 33.07], [6.46, 12.46, 31.53], [0.45, 1.67, 43.85], [2.24, 1.35, 43.87], [1.06, 0.06, 42.3], [2.27, 1.33, 40.72], [1.06, 0.07, 40.07], [2.27, 1.33, 38.51], [0.49, 1.65, 36.93], [1.09, 0.05, 36.93], [2.28, 1.33, 35.36], [1.07, 0.07, 33.78], [2.29, 1.34, 33.1], [1.12, 0.04, 31.6], [3.42, 2.63, 43.85], [5.21, 2.32, 43.87], [4.03, 1.03, 42.3], [5.25, 2.29, 40.72], [4.03, 1.03, 40.07], [5.24, 2.29, 38.51], [3.47, 2.61, 36.93], [4.06, 1.01, 36.93], [5.25, 2.29, 35.35], [4.05, 1.03, 33.75], [5.26, 2.32, 33.08], [4.03, 1.05, 31.56], [5.21, 11.28, 43.85], [6.99, 10.96, 43.87], [5.82, 9.67, 42.3], [7.03, 10.94, 40.72], [5.82, 9.68, 40.07], [7.03, 10.94, 38.51], [5.25, 11.26, 36.93], [5.85, 9.66, 36.93], [7.02, 10.94, 35.35], [5.81, 9.67, 33.81], [7.05, 10.91, 33.11], [5.78, 9.54, 31.63], [8.18, 12.24, 43.85], [1.64, 11.93, 43.87], [0.46, 10.64, 42.3], [1.68, 11.9, 40.72], [0.47, 10.64, 40.07], [1.68, 11.9, 38.51], [8.22, 12.22, 36.93], [0.49, 10.62, 36.93], [1.68, 11.91, 35.38], [0.47, 10.63, 33.8], [1.68, 11.91, 33.16], [0.58, 10.6, 31.66], [2.83, 13.2, 43.85], [4.61, 12.89, 43.87], [3.44, 11.6, 42.3], [4.65, 12.86, 40.72], [3.44, 11.6, 40.07], [4.65, 12.86, 38.51], [2.87, 13.18, 36.93], [3.47, 11.58, 36.93], [4.66, 12.87, 35.34], [3.46, 11.59, 33.79], [4.66, 12.86, 33.07], [3.36, 11.56, 31.6], [4.61, 8.4, 43.85], [6.4, 8.08, 43.87], [5.22, 6.79, 42.3], [6.43, 8.06, 40.72], [5.22, 6.79, 40.07], [6.43, 8.06, 38.51], [4.66, 8.38, 36.93], [5.25, 6.77, 36.93], [6.43, 8.06, 35.39], [5.22, 6.78, 33.83], [6.41, 8.04, 33.18], [5.13, 6.87, 31.69], [7.59, 9.36, 43.85], [1.05, 9.04, 43.87], [8.19, 7.75, 42.3], [1.08, 9.02, 40.72], [8.2, 7.75, 40.07], [1.08, 9.02, 38.51], [7.63, 9.34, 36.93], [8.22, 7.73, 36.93], [1.07, 9.02, 35.39], [8.18, 7.75, 33.81], [1.06, 9.01, 33.17], [8.11, 7.73, 31.66], [2.24, 10.32, 43.85], [4.02, 10.0, 43.87], [2.84, 8.71, 42.3], [4.06, 9.98, 40.72], [2.84, 8.71, 40.07], [4.05, 9.98, 38.51], [2.28, 10.3, 36.93], [2.87, 8.69, 36.93], [4.05, 9.99, 35.37], [2.83, 8.71, 33.84], [4.04, 9.97, 33.14], [2.75, 8.67, 31.66], [6.99, 6.48, 43.85], [0.45, 6.16, 43.87], [7.6, 4.87, 42.3], [0.49, 6.14, 40.72], [7.6, 4.87, 40.07], [0.49, 6.14, 38.51], [7.03, 6.46, 36.93], [7.63, 4.85, 36.93], [0.48, 6.14, 35.39], [7.6, 4.87, 33.81], [0.48, 6.16, 33.17], [7.63, 4.98, 31.64], [1.64, 7.44, 43.85], [3.43, 7.12, 43.87], [2.25, 5.83, 42.3], [3.46, 7.1, 40.72], [2.25, 5.83, 40.07], [3.46, 7.1, 38.51], [1.68, 7.42, 36.93], [2.28, 5.81, 36.93], [3.45, 7.1, 35.4], [2.24, 5.82, 33.82], [3.42, 7.1, 33.2], [2.23, 5.91, 31.67]], "relaxed_positions_A": [[0.01, 1.25, 6.91], [4.15, 5.61, 6.53], [8.31, 12.26, 7.55], [2.06, 6.59, 8.09], [8.32, 8.8, 8.06], [2.09, 1.56, 8.77], [2.08, 3.75, 9.64], [4.17, 9.66, 10.27], [2.08, 11.8, 10.34], [0.0, 6.31, 10.8], [0.0, 0.22, 11.36], [0.0, 3.77, 11.74], [2.08, 7.38, 12.61], [2.08, 10.9, 12.99], [2.08, 4.82, 13.56], [4.16, 12.74, 13.92], [2.08, 1.45, 14.03], [4.16, 7.42, 14.7], [0.0, 9.57, 15.65], [2.08, 2.09, 16.32], [0.0, 4.25, 16.43], [2.08, 12.17, 16.79], [2.08, 6.09, 17.36], [2.08, 9.61, 17.74], [0.0, 13.22, 18.61], [4.16, 3.29, 18.99], [0.0, 10.67, 19.56], [2.08, 5.13, 19.92], [0.0, 7.29, 20.03], [2.08, 13.26, 20.7], [2.08, 1.96, 21.66], [4.16, 7.93, 22.32], [2.08, 10.09, 22.44], [0.0, 4.56, 22.8], [0.0, 11.93, 23.37], [0.0, 2.0, 23.75], [2.03, 6.29, 24.39], [2.09, 9.09, 24.98], [2.08, 3.12, 25.54], [4.35, 11.07, 25.95], [2.15, 12.75, 26.8], [3.93, 5.79, 26.43], [7.81, 7.96, 27.68], [4.51, 12.92, 29.81], [2.21, 1.72, 27.88], [3.95, 9.85, 29.83], [2.85, 4.34, 29.79], [1.87, 7.44, 29.21], [4.17, 1.25, 6.91], [8.32, 5.61, 6.53], [4.15, 12.26, 7.55], [6.23, 6.59, 8.09], [4.16, 8.8, 8.06], [6.25, 1.56, 8.77], [6.25, 3.75, 9.64], [0.0, 9.66, 10.27], [6.24, 11.8, 10.34], [4.16, 6.31, 10.8], [4.16, 0.22, 11.36], [4.16, 3.77, 11.74], [6.24, 7.38, 12.61], [6.24, 10.9, 12.99], [6.24, 4.82, 13.56], [8.32, 12.74, 13.92], [6.24, 1.45, 14.03], [8.32, 7.42, 14.7], [4.16, 9.57, 15.65], [6.24, 2.09, 16.32], [4.16, 4.25, 16.43], [6.24, 12.17, 16.79], [6.24, 6.09, 17.36], [6.24, 9.61, 17.74], [4.16, 13.22, 18.61], [8.32, 3.29, 18.99], [4.16, 10.67, 19.56], [6.24, 5.13, 19.92], [4.16, 7.29, 20.03], [6.24, 13.26, 20.7], [6.24, 1.96, 21.66], [8.32, 7.93, 22.32], [6.24, 10.09, 22.44], [4.16, 4.56, 22.8], [4.16, 11.93, 23.37], [4.16, 2.0, 23.75], [6.22, 5.5, 24.53], [6.29, 9.11, 24.96], [6.25, 3.0, 25.59], [8.16, 11.1, 25.95], [6.25, 12.99, 26.5], [0.15, 5.95, 26.57], [4.23, 7.86, 27.51], [7.8, 0.3, 29.8], [5.25, 2.53, 29.08], [7.2, 10.62, 29.8], [8.23, 3.42, 29.8], [6.15, 5.96, 29.25], [4.03, 5.49, 43.89], [5.81, 5.18, 43.91], [4.64, 3.88, 42.34], [5.85, 5.15, 40.76], [4.64, 3.89, 40.1], [5.85, 5.15, 38.55], [4.07, 5.47, 36.97], [4.67, 3.87, 36.97], [5.84, 5.15, 35.41], [4.66, 3.89, 33.78], [5.86, 5.17, 33.16], [4.62, 3.93, 31.61], [6.41, 3.57, 43.89], [8.19, 3.25, 43.91], [7.02, 1.96, 42.34], [8.23, 3.23, 40.76], [7.02, 1.96, 40.1], [8.23, 3.23, 38.55], [6.45, 3.55, 36.97], [7.05, 1.94, 36.97], [8.23, 3.22, 35.37], [7.02, 1.96, 33.74], [8.23, 3.25, 33.12], [7.03, 2.01, 31.56], [1.06, 4.53, 43.89], [2.84, 4.21, 43.91], [1.66, 2.92, 42.34], [2.88, 4.19, 40.76], [1.67, 2.92, 40.1], [2.88, 4.19, 38.55], [1.1, 4.51, 36.97], [1.69, 2.9, 36.97], [2.88, 4.18, 35.38], [1.67, 2.93, 33.78], [2.87, 4.22, 33.13], [1.69, 2.94, 31.61], [5.81, 0.69, 43.89], [7.6, 0.37, 43.91], [6.42, 12.53, 42.34], [7.63, 0.35, 40.76], [6.42, 12.53, 40.1], [7.63, 0.35, 38.55], [5.86, 0.67, 36.97], [6.45, 12.52, 36.97], [7.62, 0.35, 35.36], [6.42, 12.52, 33.73], [7.64, 0.35, 33.08], [6.44, 12.51, 31.52], [0.46, 1.65, 43.89], [2.25, 1.33, 43.91], [1.07, 0.04, 42.34], [2.28, 1.31, 40.76], [1.07, 0.04, 40.1], [2.28, 1.31, 38.55], [0.5, 1.63, 36.97], [1.1, 0.02, 36.97], [2.28, 1.32, 35.4], [1.08, 0.05, 33.78], [2.28, 1.32, 33.16], [1.14, 0.01, 31.65], [3.44, 2.61, 43.89], [5.22, 2.29, 43.91], [4.04, 1.0, 42.34], [5.26, 2.27, 40.76], [4.04, 1.0, 40.1], [5.25, 2.27, 38.55], [3.48, 2.59, 36.97], [4.07, 0.98, 36.97], [5.25, 2.27, 35.39], [4.06, 1.01, 33.77], [5.26, 2.29, 33.12], [3.98, 1.1, 31.63], [5.22, 11.26, 43.89], [7.0, 10.94, 43.91], [5.83, 9.65, 42.34], [7.04, 10.92, 40.76], [5.83, 9.65, 40.1], [7.04, 10.92, 38.55], [5.26, 11.24, 36.97], [5.86, 9.63, 36.97], [7.03, 10.92, 35.37], [5.82, 9.65, 33.77], [7.03, 10.9, 33.1], [5.8, 9.51, 31.6], [8.19, 12.22, 43.89], [1.65, 11.9, 43.91], [0.48, 10.61, 42.34], [1.69, 11.88, 40.76], [0.48, 10.61, 40.1], [1.69, 11.88, 38.55], [8.23, 12.2, 36.97], [0.51, 10.59, 36.97], [1.68, 11.88, 35.41], [0.47, 10.61, 33.8], [1.65, 11.88, 33.18], [0.54, 10.58, 31.67], [2.84, 13.18, 43.89], [4.63, 12.86, 43.91], [3.45, 11.57, 42.34], [4.66, 12.84, 40.76], [3.45, 11.57, 40.1], [4.66, 12.84, 38.55], [2.88, 13.16, 36.97], [3.48, 11.55, 36.97], [4.67, 12.84, 35.35], [3.46, 11.58, 33.78], [4.65, 12.85, 33.1], [3.32, 11.59, 31.61], [4.62, 8.37, 43.89], [6.41, 8.06, 43.91], [5.23, 6.77, 42.34], [6.44, 8.04, 40.76], [5.23, 6.77, 40.1], [6.44, 8.03, 38.55], [4.67, 8.36, 36.97], [5.26, 6.75, 36.97], [6.43, 8.04, 35.41], [5.22, 6.76, 33.83], [6.43, 8.0, 33.18], [5.17, 6.8, 31.72], [7.6, 9.34, 43.89], [1.06, 9.02, 43.91], [8.2, 7.73, 42.34], [1.09, 9.0, 40.76], [8.21, 7.73, 40.1], [1.09, 9.0, 38.55], [7.64, 9.32, 36.97], [8.24, 7.71, 36.97], [1.09, 9.0, 35.42], [8.19, 7.73, 33.8], [1.06, 8.99, 33.18], [8.14, 7.7, 31.69], [2.25, 10.3, 43.89], [4.03, 9.98, 43.91], [2.85, 8.69, 42.34], [4.07, 9.96, 40.76], [2.85, 8.69, 40.1], [4.07, 9.96, 38.55], [2.29, 10.28, 36.97], [2.88, 8.67, 36.97], [4.07, 9.96, 35.37], [2.84, 8.69, 33.83], [4.04, 9.96, 33.13], [2.78, 8.66, 31.68], [7.0, 6.45, 43.89], [0.46, 6.14, 43.91], [7.61, 4.85, 42.34], [0.5, 6.11, 40.76], [7.61, 4.85, 40.1], [0.5, 6.11, 38.55], [7.04, 6.43, 36.97], [7.64, 4.83, 36.97], [0.49, 6.12, 35.42], [7.61, 4.85, 33.81], [0.5, 6.13, 33.18], [7.61, 4.96, 31.68], [1.65, 7.41, 43.89], [3.44, 7.1, 43.91], [2.26, 5.81, 42.34], [3.47, 7.07, 40.76], [2.26, 5.81, 40.1], [3.47, 7.07, 38.55], [1.69, 7.39, 36.97], [2.29, 5.79, 36.97], [3.46, 7.08, 35.43], [2.25, 5.81, 33.82], [3.44, 7.08, 33.21], [2.24, 5.89, 31.7]], "largest_force_eV_per_A": 0.034}, "notes_on_the_results": {"warnings": ["The joined cell has rearranged, moving an atom of Se in BiSe₂ by 3.0 Å, and another search could end elsewhere.", "The crystals have begun to react or mix, and the values include that. These atoms have lost at least half of their shortest bonds to their own crystal, and are bonded to the other: 2 Se of BiSe₂ (from Se to W) and 1 Se of BiSe₂ (from Bi to W).", "Alone, the slab of BiSe₂ has rearranged, moving an atom of Bi by 3.2 Å. Its bare levels are that slab's, and the work is measured against it.", "The comparison with measurements had no search of the whole zone, and took every spin–orbit shift from r²SCAN, so it doesn't test how the edges of BiSe₂ are found here."]}, "run_times": ["structure search with the learned potential PET-MAD and D3 (264 atoms): 795 s on 16 vCPUs (AMD EPYC).", "r²SCAN+rVV10 potentials and edges of a bulk crystal in our DFT code (12 atoms): 14 s on 16 vCPUs (AMD EPYC).", "HSE06 band edges of a bulk crystal in our DFT code (12 atoms): 15 s on 16 vCPUs (AMD EPYC).", "r²SCAN+rVV10 relaxation of a slab in our DFT code, 3 runs (96 to 264 atoms): 71 to 1,589 s each on 16 vCPUs (AMD EPYC).", "r²SCAN+rVV10 single point of a slab in our DFT code (264 atoms): 975 s on 60 vCPUs (AMD EPYC).", "r²SCAN+rVV10 single point of a slab in our DFT code, 2 runs (96 to 168 atoms): 208 to 281 s each on 16 vCPUs (Intel Xeon).", "HSE06 band edges of BiSe₂, at listed points and over the zone, in our DFT code (12 atoms): 23 s on 16 vCPUs (AMD EPYC).", "HSE06 band edges of BiSe₂ over the zone, without and with spin–orbit coupling, each started from r²SCAN, in our DFT code (12 atoms): 514 s on 16 vCPUs (Intel Xeon)."]}